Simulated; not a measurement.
{"material": "amorphous Si₈₂Ta₁₈ oxynitride with 36% N", "family": "silicate, aluminate and oxynitride glasses", "design": {"Al": 0, "Mg": 0, "Sr": 0, "La": 0, "Y": 0, "Sc": 0, "Ta": 18, "Ti": 0, "nitrogen": 36}, "nominal_atomic_percent": {"Si": 29.59, "Ta": 6.5, "O": 40.91, "N": 23.01}, "method": "One small cell of this glass, which a learned potential quenched from the melt. r²SCAN in the DFT code relaxed the atoms without spin, in a cell whose volume the potential had set, and HSE06 was run on the result. A gap lies between a cell's highest filled and lowest empty levels at Γ, so tail and defect states count. The formation energy is from the elements' crystals and O₂ and N₂ molecules, with no correction. The quench is many orders of magnitude faster than any real melt's, and the glass has no hydrogen or pores, so a deposited film may be denser or lighter. This composition may crystallise, unmix or lose nitrogen when it is really melted.", "check_against_measurements": "None of these values has been checked against measurements.", "atoms_in_the_cell": {"N": 19, "O": 34, "Si": 25, "Ta": 5}, "shows_crystalline_order": false, "formation_energy_ev_per_atom": -2.117, "r2scan_gap_ev": 1.959, "hse06_gap_ev": 2.925, "relaxation": {"converged": true, "steps": 21, "energy_change_ev": -0.348, "largest_force_left_ev_per_angstrom": 0.049}, "structure_from_the_learned_potential": {"cubic_cell_side_angstrom": 10.403, "positions_angstrom": {"N": [[5.48, 8.363, 8.255], [8.539, 9.758, 1.879], [8.883, 1.733, 9.834], [6.727, 0.782, 8.376], [5.899, 9.794, 0.299], [4.158, 1.545, 4.9], [9.221, 0.373, 7.222], [2.742, 3.243, 7.769], [2.357, 0.187, 6.773], [0.441, 7.722, 10.109], [5.274, 3.538, 6.563], [6.693, 0.414, 3.876], [1.048, 5.758, 8.215], [3.984, 5.796, 8.091], [1.212, 4.952, 3.61], [5.683, 3.161, 3.723], [4.981, 8.414, 2.494], [4.498, 1.004, 2.17], [0.051, 8.428, 7.356]], "O": [[0.614, 0.764, 1.007], [10.265, 3.436, 1.421], [2.545, 8.024, 7.845], [1.528, 5.472, 0.985], [7.552, 8.606, 6.693], [7.688, 4.055, 2.16], [9.535, 1.383, 4.555], [4.705, 6.976, 0.155], [8.618, 4.741, 10.227], [5.267, 3.379, 8.963], [10.328, 2.875, 6.685], [8.288, 9.425, 9.589], [4.224, 0.33, 8.733], [3.468, 4.318, 4.88], [7.913, 4.089, 7.966], [9.188, 9.123, 4.913], [5.1, 3.482, 1.205], [7.739, 2.339, 6.157], [8.899, 6.542, 8.39], [2.568, 3.143, 1.992], [6.464, 5.919, 9.027], [5.136, 10.034, 6.349], [5.402, 7.722, 5.297], [5.76, 5.747, 2.343], [2.145, 6.188, 5.943], [3.105, 9.557, 0.814], [3.254, 1.909, 10.346], [3.421, 9.317, 4.548], [1.453, 10.147, 9.073], [7.143, 7.589, 0.977], [0.92, 2.646, 9.53], [1.045, 8.081, 2.048], [3.411, 6.728, 3.805], [9.58, 6.052, 1.779]], "Si": [[1.554, 9.301, 7.582], [2.501, 6.433, 7.483], [3.883, 2.395, 1.345], [4.591, 3.206, 5.053], [0.531, 6.78, 1.176], [4.321, 8.035, 4.055], [9.085, 9.174, 6.549], [5.639, 9.976, 9.007], [5.377, 1.399, 3.622], [6.047, 4.133, 2.375], [5.648, 7.139, 1.499], [9.24, 1.731, 6.131], [7.533, 9.175, 0.663], [5.924, 8.624, 6.585], [8.387, 0.505, 8.828], [7.948, 5.375, 8.917], [8.963, 4.602, 1.37], [3.702, 0.093, 5.668], [5.13, 6.83, 8.979], [1.449, 4.289, 2.145], [4.288, 4.097, 7.862], [10.385, 7.144, 8.545], [10.249, 2.023, 0.259], [2.487, 5.55, 4.474], [4.636, 9.818, 1.489]], "Ta": [[6.649, 2.69, 7.713], [1.265, 9.386, 0.628], [8.465, 10.386, 3.647], [2.701, 1.333, 8.647], [0.935, 3.796, 7.985]]}}, "structure_relaxed_by_dft": {"cubic_cell_side_angstrom": 10.403, "positions_angstrom": {"N": [[5.466, 8.367, 8.292], [8.688, 9.759, 1.828], [8.859, 1.753, 9.802], [6.706, 0.798, 8.418], [5.875, 9.778, 0.357], [4.241, 1.573, 4.905], [9.188, 0.367, 7.206], [2.815, 3.181, 7.721], [2.368, 0.227, 6.808], [0.424, 7.732, 10.128], [5.295, 3.6, 6.552], [6.712, 0.301, 3.831], [1.008, 5.761, 8.32], [3.998, 5.805, 8.144], [1.191, 4.87, 3.652], [5.807, 3.087, 3.689], [4.868, 8.37, 2.538], [4.488, 0.997, 2.179], [0.035, 8.427, 7.353]], "O": [[0.669, 0.892, 0.894], [10.287, 3.467, 1.326], [2.546, 7.987, 7.608], [1.589, 5.515, 1.042], [7.513, 8.625, 6.687], [7.706, 4.067, 2.069], [9.518, 1.358, 4.538], [4.718, 6.978, 0.2], [8.693, 4.811, 10.179], [5.287, 3.385, 8.963], [10.288, 2.891, 6.642], [8.257, 9.423, 9.595], [4.209, 0.326, 8.761], [3.675, 4.362, 4.612], [7.929, 4.117, 7.935], [9.227, 9.076, 4.914], [5.106, 3.485, 1.217], [7.703, 2.311, 6.158], [8.856, 6.609, 8.357], [2.585, 3.149, 1.992], [6.469, 5.923, 9.085], [5.117, 10.051, 6.379], [5.322, 7.732, 5.349], [5.74, 5.734, 2.396], [2.097, 5.595, 6.154], [3.029, 9.574, 0.851], [3.255, 1.979, 10.329], [3.403, 9.41, 4.553], [1.453, 10.083, 9.066], [7.141, 7.619, 1.08], [0.882, 2.681, 9.317], [1.016, 8.117, 2.052], [3.167, 6.839, 4.096], [9.614, 6.05, 1.794]], "Si": [[1.545, 9.303, 7.53], [2.487, 6.368, 7.549], [3.894, 2.401, 1.358], [4.711, 3.226, 5.006], [0.553, 6.784, 1.188], [4.219, 8.06, 4.135], [9.054, 9.168, 6.531], [5.643, 9.982, 9.058], [5.434, 1.359, 3.61], [6.083, 4.123, 2.366], [5.64, 7.14, 1.56], [9.208, 1.721, 6.092], [7.555, 9.195, 0.705], [5.885, 8.639, 6.605], [8.372, 0.505, 8.828], [7.948, 5.399, 8.89], [8.993, 4.633, 1.322], [3.712, 0.156, 5.682], [5.144, 6.843, 9.033], [1.477, 4.298, 2.165], [4.326, 4.106, 7.868], [10.352, 7.167, 8.562], [10.252, 2.111, 0.145], [2.466, 5.423, 4.521], [4.577, 9.794, 1.524]], "Ta": [[6.665, 2.698, 7.71], [1.165, 9.437, 0.671], [8.494, 10.329, 3.629], [2.682, 1.312, 8.674], [1.024, 3.862, 7.771]]}}, "run_times": ["a learned potential's quench at 7 K/ps in LAMMPS, 4 melts to a run, 4 runs (399 to 402 atoms): 4,605 to 4,665 s each on 4 vCPUs (AMD EPYC).", "a learned potential's quench of 6 small cells in LAMMPS (83 atoms): 252 s on 4 vCPUs (AMD EPYC).", "r²SCAN relaxation, 6 runs (75 to 83 atoms): 20 to 78 s each on 16 vCPUs (AMD EPYC, Intel Xeon).", "r²SCAN single point, 6 runs (75 to 83 atoms): 5 to 12 s each on 16 vCPUs (AMD EPYC, Intel Xeon).", "HSE06 single point, 6 runs (75 to 83 atoms): 13 to 39 s each on 16 vCPUs (AMD EPYC, Intel Xeon)."]}